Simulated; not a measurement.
{"series": "Paramagnetic pairs with Sr on a site of Hf in monoclinic HfO₂, at the charge +2", "what_changes": "its partner (a small v is a vacancy)", "about": "These values are gathered from the members' own records, and the series may have further members that aren't given here. A pair of members is compared in the methods that have both. The methods disagree on it if two put it in opposite orders, each by more than any stated margin, and it's otherwise too close to tell if one is within that margin. Signs are counted likewise. A percentage is null where the mean size is within the margin. Agreement between methods doesn't show that they're right.", "quantities": [{"quantity": "the principal hyperfine coupling of ¹⁷⁷Hf, for the shell and along the axis where it's largest in HSE06, in MHz", "methods_and_checks": ["These are calculated by DFT in VASP, in HSE06, a dielectric-dependent PBE0, r²SCAN and PBEsol, all at HSE06's static structure, with no spin–orbit coupling. Even in the hybrids, a small isotropic part can be off by tens of per cent or more for that reason, as each record's tests on radicals show. Each cell has one k-point. For the same spin density a coupling goes as 1/S. Against measured couplings, HSE06's median error in size was 7% for nuclei other than transition-metal guests' own, which passed our check, and 39% for those, which missed it: d³ and d⁵ ions were too small, and the d⁷ and d⁸ ions of Co, Ni and Cu too large."], "members": [{"member": "Cu_i, S = 1/2", "HSE06": -28.6, "DD-PBE0": -27.7, "r²SCAN": -26.0, "PBEsol": -21.5}, {"member": "N_O, S = 1/2", "note": "on site 2 of O's 2 kinds (3 Hf at a mean 2.08 Å in the crystal)", "HSE06": 23.4, "DD-PBE0": 24.1, "r²SCAN": 25.2, "PBEsol": 29.7}], "agreement": {"margin": 1.0, "all methods": {"on_each_member's_sign": {"agree": 2, "disagree": 0}, "on_each_pair's_order": {"agree": 1, "disagree": 0}}, "DD-PBE0 against HSE06": {"on_each_member's_sign": {"agree": 2, "disagree": 0}, "on_each_pair's_order": {"agree": 1, "disagree": 0}, "mean_difference": 0.8, "mean_absolute_difference_as_percent_of_the_mean_size": 3.1, "mean_absolute_difference_in_changes_between_members_as_percent_of_their_mean_size": 0.4}, "r²SCAN against HSE06": {"on_each_member's_sign": {"agree": 2, "disagree": 0}, "on_each_pair's_order": {"agree": 1, "disagree": 0}, "mean_difference": 2.2, "mean_absolute_difference_as_percent_of_the_mean_size": 8.5, "mean_absolute_difference_in_changes_between_members_as_percent_of_their_mean_size": 1.5}, "PBEsol against HSE06": {"on_each_member's_sign": {"agree": 2, "disagree": 0}, "on_each_pair's_order": {"agree": 1, "disagree": 0}, "mean_difference": 6.7, "mean_absolute_difference_as_percent_of_the_mean_size": 25.8, "mean_absolute_difference_in_changes_between_members_as_percent_of_their_mean_size": 1.5}}}, {"quantity": "the principal hyperfine coupling of ¹⁷O, for the shell and along the axis where it's largest in HSE06, in MHz", "methods_and_checks": ["These are calculated by DFT in VASP, in HSE06, a dielectric-dependent PBE0, r²SCAN and PBEsol, all at HSE06's static structure, with no spin–orbit coupling. Even in the hybrids, a small isotropic part can be off by tens of per cent or more for that reason, as each record's tests on radicals show. Each cell has one k-point. For the same spin density a coupling goes as 1/S. Against measured couplings, HSE06's median error in size was 7% for nuclei other than transition-metal guests' own, which passed our check, and 39% for those, which missed it: d³ and d⁵ ions were too small, and the d⁷ and d⁸ ions of Co, Ni and Cu too large."], "members": [{"member": "Cu_i, S = 1/2", "HSE06": -239.0, "DD-PBE0": -234.0, "r²SCAN": -258.0, "PBEsol": -188.0}, {"member": "N_O, S = 1/2", "note": "on site 2 of O's 2 kinds (3 Hf at a mean 2.08 Å in the crystal)", "HSE06": -65.8, "DD-PBE0": -64.8, "r²SCAN": -73.5, "PBEsol": -55.9}], "agreement": {"margin": 1.0, "all methods": {"on_each_member's_sign": {"agree": 2, "disagree": 0}, "on_each_pair's_order": {"agree": 1, "disagree": 0}}, "DD-PBE0 against HSE06": {"on_each_member's_sign": {"agree": 2, "disagree": 0}, "on_each_pair's_order": {"agree": 1, "disagree": 0}, "mean_difference": 3.0, "mean_absolute_difference_as_percent_of_the_mean_size": 2.0, "mean_absolute_difference_in_changes_between_members_as_percent_of_their_mean_size": 2.3}, "r²SCAN against HSE06": {"on_each_member's_sign": {"agree": 2, "disagree": 0}, "on_each_pair's_order": {"agree": 1, "disagree": 0}, "mean_difference": -13.4, "mean_absolute_difference_as_percent_of_the_mean_size": 8.8, "mean_absolute_difference_in_changes_between_members_as_percent_of_their_mean_size": 6.5}, "PBEsol against HSE06": {"on_each_member's_sign": {"agree": 2, "disagree": 0}, "on_each_pair's_order": {"agree": 1, "disagree": 0}, "mean_difference": 30.4, "mean_absolute_difference_as_percent_of_the_mean_size": 20.0, "mean_absolute_difference_in_changes_between_members_as_percent_of_their_mean_size": 23.7}}}]}